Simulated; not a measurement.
{"film": "amorphous In–Zn oxide (In:Zn = 1:2)", "defect": "one added Cl", "series": "Added Cl atoms in amorphous In–Zn oxide (In:Zn = 1:2), from site to site", "method": "Plane-wave PAW DFT in our DFT code, at the one k-point (¼, ¼, ¼) and at the film's own fixed lattice. r²SCAN found the structures, with the middle of a smooth cutoff at 330 eV in the searches and then at 540 eV. HSE06, DD-PBE0 and HISS are single points at those structures, at 510 eV. DD-PBE0 has 1/ε∞ = 0.249 of exact exchange, by the film's calculated ε∞, and HISS is a double range-separated hybrid. An even number of electrons was relaxed without spin, and then tested for a lower magnetic state in r²SCAN, but not in the hybrids. \"HSE06, relaxed\" is no single point, but has each structure converged again in HSE06. At each charge DFT relaxed starting structures about the site. Where a first round of those gave a form of the wanted sort, with an even number of electrons, a learned potential proposed more. The lowest form of that sort was taken, which needn't be the lowest in the cell. Where hops were searched, it then settled, step by step, into any lower minimum that it reaches with its charge kept, either over less than 0.2 eV or, if that minimum is no hop away, by a way no higher than its lowest hop. The film wasn't annealed about it. Only the ion Cl⁻ was searched, between the film's atoms or in the place of an O that it pushes out. The first starts lay within about 3.5 Å of the chosen O, and were followed wherever they relaxed to. A hop moves the defect by over 1.5 Å, or changes which anions are bonded to each other. It keeps its charge all the way, and in r²SCAN has a barrier back of at least 0.15 eV. Ways on which the charge leaves for a band weren't aimed at, and don't count. A move of under 2.5 Å counts only if the ion both loses a metal and gains one. Changing places with an O was hardly searched. A hop may only cross the void that it's in, and leaving that can take several times as much, so the lowest doesn't show how mobile it is. A hop's barrier is r²SCAN's highest saddle over the start, with no zero-point energy or correction for images. Where it has several, those within 0.1 eV of that one were tested too, and some lower ones, as where its prefactor is large. Its rate adds the waiting time over any of them that lengthens the wait by a quarter or more in some method. An untested one may still be the slowest. A rate is along that one way, and counts no time in any minimum but the start. A hop's end may fall further. A single hop may be undone, so these aren't the activation energies of diffusion. Climbing-image nudged elastic bands (NEBs) ran towards the likeliest neighbouring minima. A saddle was sought at each hump, and any that converged was relaxed down both sides, until saddles, or NEBs with no hump, joined the two ends, or a few rounds had run. The lowest hops found are given, with each sort of end in turn. Rates are from harmonic transition-state theory with quantum modes and no thermal expansion, times Skodje and Truhlar's tunnelling factor for a parabolic barrier. A prefactor is one saddle's rate divided by exp(−barrier/kT), so it includes the zero-point energy, which the barrier leaves out. Every method's rate has r²SCAN's prefactor, in which any other mode within 15 cm⁻¹ of zero counts as 15. The modes are the whole cell's, at the lower cutoff. Structures and charges are r²SCAN's. A way that was still unjoined after a few rounds of NEBs was dropped, unless those put it under every joined hop, in which case more were run. In, Ga and Zn count as bonded to O, F or N within 2.65, 2.35 and 2.5 Å, and to Cl within 0.35 more. Two anions are bonded within 2.1 Å, or 2.3 with Cl. A metal's count of O leaves out an added O₂. Its bond to O is broken or made if it passes that length by 0.15 Å on both sides.", "film's_making": "The film is modelled by 7 cubic, periodic and stoichiometric cells of 156 atoms, with no surface and no hydrogen of their own. A learned potential cooled each from a melt, at 10 K/ps from 1,900 to 700 K, at no pressure. 1 more of this film's cells was dropped for beginning to crystallise. r²SCAN relaxed the cells to zero pressure, though a cube keeps a shear stress of about 1 GPa, and aged them: it put a vacancy (neutral, and +2) or a proton at each O, or a hydride beside each metal atom, relaxed, undid that and relaxed again, and kept any form that was over 0.04 eV lower with no O–O or metal–metal bond. A wider search can still find lower ones. A sputtered or ALD film isn't made so, and its structure may differ.", "known_errors": "At 14 sites of seven such defects in two compositions, r²SCAN's search was repeated with about twice the starts and paths. Two, of F and Cl in an O's place, found lower starts and hadn't ended. Of the others' 14 lowest barriers, eight stayed within 0.05 eV, and six fell, by 3 to 23%, so a lower hop is often missed. Converged again in cells four times as large, in r²SCAN at the lower cutoff, 13 barriers moved by 0.06 eV (root mean square; 4% of their mean), and one of them by about 20%. Another, which moves 26 atoms, didn't converge there. At the same structures, 94 r²SCAN barriers, none of them O₂'s, differed in VASP by 0.05 eV (root mean square; 4% of their mean), and the oxide ion's by 9%. Against the RPA at the same structures, 131 barriers of F, Cl, N₂ and the oxide ion differed by 8% in r²SCAN, 4% in HSE06, 5% in DD-PBE0 and 14% in HISS (root mean squares, over their mean of 1.3 eV). These defects' prefactors weren't tested, and nor was the harmonic approximation.", "lab_check": "We know of no measured barrier or rate that is surely this defect's, so these values are unchecked.", "cell": {"atoms": "In24 Zn48 O84", "side_Å": 12.44, "film's_density_g/cm³": 6.17}, "site": "cell 7, site 140, an O that was chosen at random, apart from its cell's others", "charges": [{"charge": "−1", "start": {"it_is": "a chloride ion", "its_anions": [{"atom": "Cl", "its_metals_(and_how_many_O_each_has)": "Zn at 2.40 Å (3 O), Zn at 2.41 Å (3 O), Zn at 2.53 Å (4 O), In at 2.68 Å (4 O)", "Bader_charge_e": -0.65}]}, "search": "67 relaxations at neighbouring places, 80 NEBs and 68 saddles, some of which may be the same", "hops": [{"hop": "Cl moves to another place", "its_move_Å": 2.12, "its_metals": {"kept": "Zn", "lost": "InZn2", "gained": "Zn2"}, "saddles_on_the_way": 1, "at_the_highest": "a rearrangement on the way", "film's_change": {"furthest_move": "Cl by 2.12 Å", "move_over_0.5_Å": "1 Cl, 6 O and 2 Zn", "bonds_broken": "1 In–O and 2 Zn–O", "bonds_made": "3 In–O and 2 Zn–O"}, "saddle": {"its_unstable_mode_moves_most": "O", "its_anions": [{"atom": "Cl", "its_metals_(and_how_many_O_each_has)": "Zn at 2.34 Å (4 O), Zn at 2.43 Å (3 O), Zn at 2.68 Å (4 O)", "Bader_charge_e": -0.66}], "moving_O's_metals": "In at 2.01 Å (5 O), In at 2.04 Å (5 O), Zn at 2.48 Å (5 O)", "atoms_within_3.5_Å_of_the_moving_O_xyz": "O 0.00 0.00 0.00; In 0.62 -0.83 1.73; In 1.11 1.04 -1.36; Zn 0.65 -2.19 -0.98; Zn -1.85 1.95 0.45; Cl -2.62 -0.34 0.71; O 1.84 -0.95 -1.79; O 1.05 1.11 2.56; O -0.41 2.27 -2.01; O 2.08 -2.15 0.72; O 2.14 2.52 -0.38; O -0.75 -2.26 2.33; O -1.03 -3.09 -1.28", "imaginary_wavenumber_cm⁻¹": 142}, "end": {"it_is": "a chloride ion", "its_anions": [{"atom": "Cl", "its_metals_(and_how_many_O_each_has)": "Zn at 2.35 Å (3 O), Zn at 2.47 Å (4 O), Zn at 2.77 Å (4 O)", "Bader_charge_e": -0.66}]}, "end_over_the_start_eV": {"r²SCAN": 0.83, "HSE06": 0.75, "DD-PBE0": 0.75, "HISS": 0.74, "HSE06, relaxed": 0.75}, "barrier_eV": {"r²SCAN": 1.01, "HSE06": 0.9, "DD-PBE0": 0.9, "HISS": 0.86, "HSE06, relaxed": 0.9}, "barrier's_range_across_methods": {"eV": 0.15, "percent_of_their_mean": 16}, "zero-point_change_eV": 0.01, "rates": {"100 °C": {"prefactor_THz": 3.0, "log10_of_the_rate_per_second": {"r²SCAN": -1.2, "HSE06": 0.4, "DD-PBE0": 0.3, "HISS": 0.8, "HSE06, relaxed": 0.3}, "range_in_decades": 2.0}, "250 °C": {"prefactor_THz": 3.4, "log10_of_the_rate_per_second": {"r²SCAN": 2.8, "HSE06": 3.9, "DD-PBE0": 3.9, "HISS": 4.2, "HSE06, relaxed": 3.9}, "range_in_decades": 1.4}, "400 °C": {"prefactor_THz": 3.6, "log10_of_the_rate_per_second": {"r²SCAN": 5.0, "HSE06": 5.8, "DD-PBE0": 5.8, "HISS": 6.1, "HSE06, relaxed": 5.8}, "range_in_decades": 1.1}}}, {"hop": "Cl moves to another place", "its_move_Å": 2.69, "its_metals": {"kept": "Zn", "lost": "InZn2", "gained": "InZn2"}, "saddles_on_the_way": 3, "film's_change": {"furthest_move": "Cl by 2.69 Å", "move_over_0.5_Å": "1 Cl, 8 O and 4 Zn", "bonds_broken": "5 In–O and 8 Zn–O", "bonds_made": "2 In–O and 11 Zn–O"}, "saddle": {"its_unstable_mode_moves_most": "O", "its_anions": [{"atom": "Cl", "its_metals_(and_how_many_O_each_has)": "Zn at 2.27 Å (3 O), Zn at 2.63 Å (4 O), Zn at 2.78 Å (4 O), In at 2.79 Å (5 O)", "Bader_charge_e": -0.66}], "moving_O's_metals": "In at 2.03 Å (5 O), In at 2.07 Å (5 O), In at 2.10 Å (5 O)", "atoms_within_3.5_Å_of_the_moving_O_xyz": "O 0.00 0.00 0.00; In 1.76 -0.94 -0.40; In -0.94 1.52 -1.04; In -1.35 -0.22 1.60; O 0.72 -2.46 0.73; O -2.34 1.21 0.48; O 2.54 0.89 -1.10; O 0.32 2.99 -0.31; Cl -2.57 -1.60 -0.49; Zn 0.41 2.58 1.64; Zn -0.86 -3.06 -0.14; O -0.72 1.50 2.74; O 2.71 -0.80 1.51; O -0.04 1.21 -3.05; Zn 1.30 -1.89 2.47", "imaginary_wavenumber_cm⁻¹": 39}, "end": {"it_is": "a chloride ion", "its_anions": [{"atom": "Cl", "its_metals_(and_how_many_O_each_has)": "Zn at 2.26 Å (3 O), Zn at 2.50 Å (4 O), Zn at 2.73 Å (4 O), In at 2.77 Å (5 O)", "Bader_charge_e": -0.68}]}, "end_over_the_start_eV": {"r²SCAN": 1.15, "HSE06": 1.12, "DD-PBE0": 1.12, "HISS": 1.16, "HSE06, relaxed": 1.12}, "barrier_eV": {"r²SCAN": 1.75, "HSE06": 1.71, "DD-PBE0": 1.71, "HISS": 1.65, "HSE06, relaxed": 1.71}, "barrier's_range_across_methods": {"eV": 0.1, "percent_of_their_mean": 6}, "zero-point_change_eV": 0.05, "rates": {"100 °C": {"prefactor_THz": 1.5, "log10_of_the_rate_per_second": {"r²SCAN": -11.5, "HSE06": -10.9, "DD-PBE0": -11.0, "HISS": -10.2, "HSE06, relaxed": -10.9}, "range_in_decades": 1.3}, "250 °C": {"prefactor_THz": 2.1, "log10_of_the_rate_per_second": {"r²SCAN": -4.5, "HSE06": -4.1, "DD-PBE0": -4.2, "HISS": -3.6, "HSE06, relaxed": -4.1}, "range_in_decades": 0.9}, "400 °C": {"prefactor_THz": 2.4, "log10_of_the_rate_per_second": {"r²SCAN": -0.7, "HSE06": -0.4, "DD-PBE0": -0.5, "HISS": 0.0, "HSE06, relaxed": -0.4}, "range_in_decades": 0.7}}, "notes": ["Much of the cell rearranges on the way, so its barrier and prefactor may depend strongly on the cell's size."]}], "barriers_of_the_other_hops_that_were_found,_in_r²SCAN_at_the_lower_cutoff_eV": [2.12, 2.57, 2.68, 2.75, 3.09, 3.23, 3.56], "notes": ["While its hops were searched, it settled 0.49 eV under the first search's lowest form, in r²SCAN, and they start from there."]}], "note_on_the_runs": "A run of rough relaxations has up to four, with the time of all and the steps of the longest.", "run_times": ["rough r²SCAN relaxations of a search, in our DFT code, 19 runs (157 atoms): 172 to 2,292 s each on 4 vCPUs (AMD EPYC, AMD EPYC 9755, Intel Xeon).", "rough r²SCAN bands, with their saddles and descents, in our DFT code, 80 runs (157 atoms): 122 to 3,899 s each on 4 vCPUs (AMD EPYC, AMD EPYC 9755, Intel Xeon).", "r²SCAN saddle search and single point, in our DFT code, 2 runs (157 atoms): 343 to 413 s each on 8 vCPUs (AMD EPYC 9755, Intel Xeon).", "single points in HSE06, DD-PBE0, HISS, with the search for lower states, in our DFT code, 4 runs (157 atoms): 36 to 58 s each on one H100.", "HSE06 saddle search and single point, in our DFT code, 2 runs (157 atoms): 27 to 28 s each on one H100.", "r²SCAN relaxation and single point, in our DFT code, 2 runs (157 atoms): 321 to 338 s each on 8 vCPUs (AMD EPYC 9755, Intel Xeon).", "HSE06 relaxation and single point, in our DFT code, 2 runs (157 atoms): 22 to 27 s each on one H100.", "the whole cell's rough r²SCAN force constants, by finite differences, in our DFT code, 3 runs (157 atoms): 139 to 170 s each on one H100."]}